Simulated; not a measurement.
{"formula": "FrSbS2", "space_group": "C2/c", "property": "band gap", "method": {"name": "HSE06, without phonons or spin–orbit coupling, but for the values that name the coupling", "program": "dft", "known_error": "In our tests on 150 semiconductors to which it gave 1 to 4 eV, HSE06 missed the measured gap by 0.3 eV on average, and was up to about 1 eV too narrow in ionic ones."}, "notes": ["The change that spin–orbit coupling makes to the gap is from HSE06 made self-consistent with it.", "Coordinates of k are in the reciprocal axes of the conventional cell.", "The remaining notes are on the crystal's structure and ground state.", "Nearly all the compounds of Fr from which the hull is built are copies of like elements' compounds, so a missing competing phase is likelier than usual."], "structure": {"cell": {"a": 9.201, "b": 10.708, "c": 6.815, "beta": 117.99}, "sites": [["Fr", "4e", 0, 0.1586, 0.25], ["Sb", "4e", 0, 0.5779, 0.25], ["S", "8f", 0.1907, 0.4402, 0.2024]], "relaxed_in": "r²SCAN+rVV10", "starting_structure": "a guess, made by putting other elements into another crystal's structure, with its cell estimated from like compounds, by learned potentials and a fit to DFT's volumes"}, "values": {"band_gap_eV": 2.6, "gap_type": "direct", "valence_top_at": "zone-boundary point k = (0, 1, 0)", "conduction_bottom_at": "zone-boundary point k = (0, 1, 0)", "least_direct_gap_eV": 2.6, "band_gap_with_spin_orbit_eV": 2.56, "least_direct_gap_with_spin_orbit_eV": 2.56}, "ground_state": {"method": "r²SCAN+rVV10", "program": "dft", "energy_above_hull_meV_per_atom": 31, "band_gap_eV": 2.01, "band_gap_with_spin_orbit_eV": 1.99, "magnetic_order": "none"}, "notes_on_the_results": {"notes": ["The remaining notes are on the crystal's structure and ground state.", "The crystal lies 31 meV per atom above another structure of this formula, one built by analogy with a form of CsSbS₂, in space group P2_1/c."]}, "run_times": {"this_property": ["HSE06 single point with band energies (8 atoms, 36 k-points, bands at 4 k-points): 21 s on 16 vCPUs (Intel Xeon).", "HSE06 single point (8 atoms, 12 k-points): 12 s on 16 vCPUs (Intel Xeon).", "HSE06+SOC single point (8 atoms, 12 k-points): 2.4 min on 32 vCPUs (Intel Xeon).", "Together these used 85 vCPU-minutes."]}}